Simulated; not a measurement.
{"material": "Fm-3m CaO(100) on F-43m ZnS(100)", "family": "junctions of semiconductors and insulators", "design": {"substrate": "ZnS", "film": "CaO", "fit": 1}, "method": "One abrupt interface between two stoichiometric slabs in vacuum, at 0 K, with the film strained to the substrate. Indices are on the axes of each space group's standard setting. Each crystal was relaxed beforehand in r²SCAN+rVV10 in VASP. The learned potential PET-MAD ranked its faces and endings, and with D3 chose the arrangement, and but for magnetic metals and some other magnets set the film's thinning and inner displacements and each slab's far face, which DFT holds as they are. r²SCAN+rVV10 in our DFT code (PAW, 480 eV, dipole correction) relaxed up to 6 Å on each side of the interface, and the same atoms of each slab alone, for up to three pairs of endings. The values are those of the pair with the highest work of separation less the cost of its two cuts, which is the potential's less what the bare slabs gain in DFT. Band edges are those of the unstrained bulk crystals in HSE06, plus any spin–orbit shift from r²SCAN in VASP, lined up by the atoms' potentials in each slab's middle, and followed to the interface along any field there.", "check_against_measurements": {"summary": "The valence offsets were compared with published measurements on 103 pairs, whatever face was measured, and the conduction offsets on 40, many of them derived from measured gaps. They were 0.91 and 0.93 eV off (root mean square). Half of the valence offsets were within 0.38 eV, but 19 missed by over 1 eV, and the worst by 3.9 eV. Sorted afterwards, those with a face that is said to be made neutral by a partly filled plane, or with a warning of a field, did no better than predicting no change, and those with a gap of over 6 eV were about 1.2 eV off. The work and the dipole are unchecked. About a fifth of the library was added after this comparison: most of its magnets, ordered alloys and semimetals, every crystal of over 24 atoms, and those with Pr, Nd or a noble gas.", "properties": {"valence offset": {"bar": "missed, with a mean error in a change of 0.92 eV, against a bar of 0.35 and 1.76 for predicting no change", "least_change_taken_as_resolved": "0.95 eV"}, "conduction offset": {"bar": "missed, with a mean error in a change of 0.70 eV, against a bar of 0.35 and 1.42 for predicting no change", "least_change_taken_as_resolved": "0.95 eV"}}}, "known_limit": "Our DFT code often warns that a k-mesh, which is shifted off Γ, lacks the crystal's symmetry. For 107 bulk crystals with that warning, the HSE06 gaps were within 0.1 eV of VASP's. Its effect on the slabs is untested.", "warnings": ["Nothing tests how far the two crystals would react in time, or whether this interface could be grown. Other faces, endings or oxygen contents can give very different values."], "caution": "Some of these results are doubtful; see the notes after them.", "substrate": {"formula": "ZnS", "space_group": "F-43m", "lattice_lengths_A": [5.37, 5.37, 5.37], "face": "(100)", "cells_in_the_ending": 2, "outer_planes_before_relaxing": "Zn, S₂ at 1.3 Å, Zn₂ at 2.7 Å", "on_the_relaxed_bare_face": "each element's outermost atom lies at a depth of 0.0 Å for Zn and 0.2 Å for S", "hse06_gap_eV": 3.4, "r2scan_rvv10_gap_without_spin_orbit_coupling_eV": 2.7, "spin_orbit_coupling_included": true, "bare_ionisation_energy_eV": 6.28, "bare_electron_affinity_eV": 2.88}, "film": {"formula": "CaO", "space_group": "Fm-3m", "lattice_lengths_A": [4.793, 4.793, 4.793], "face": "(100)", "cells_in_the_ending": 1, "outer_planes_before_relaxing": "CaO, CaO at 2.4 Å", "on_the_relaxed_bare_face": "each element's outermost atom lies at a depth of 0.0 Å for Ca and 0.0 Å for O", "note": "The lattice lengths are the unstrained crystal's, and the bare levels the strained film's.", "hse06_gap_eV": 5.31, "r2scan_rvv10_gap_without_spin_orbit_coupling_eV": 4.16, "spin_orbit_coupling_included": false, "bare_ionisation_energy_eV": 5.22, "bare_electron_affinity_eV": -0.1}, "fit": "5 cells of CaO(100) on 4 of ZnS(100), with [031] along [01-1], in 57.7 Å² and 136 atoms; the film is strained by +0.2% and +0.2% in the plane and +0.1% along its normal", "values": {"valence_offset_eV": -1.16, "conduction_offset_eV": 0.75, "work_of_separation_J_per_m2": 0.91, "shortest_distance_across_A": 1.96, "interface_dipole_eV": -2.23, "alignment": "straddling (type I), with the lower conduction edge in ZnS and the higher valence edge in ZnS"}, "standard_errors": {}, "definitions": {"valence_offset_eV": "The film's valence edge less the substrate's.", "conduction_offset_eV": "The film's conduction edge less the substrate's.", "work_of_separation_J_per_m2": "The energy to part the interface into two relaxed slabs, with the film still strained.", "shortest_distance_across_A": "The shortest distance between an atom of the substrate and one of the film.", "interface_dipole_eV": "How far joining raises the film's levels against the substrate's, from where a common vacuum level puts them."}, "search": ["the learned potential PET-MAD, with D3's dispersion, relaxed 32 placings of 2 pairs of endings, and has a work of separation of 0.97 J/m² for this one", "ZnS(100) is made neutral by a partly filled outer plane, and ends, before relaxing and in 2 cells of its face, in Zn, S₂ at 1.3 Å, Zn₂ at 2.7 Å", "CaO ends, before relaxing and in one cell of its face, in CaO, CaO at 2.4 Å"], "other_endings": ["in the same DFT with ZnS ending in S, Zn₂ at 1.3 Å, S₂ at 2.7 Å, which ranks 0.97 J/m² behind: valence offset +2.36 eV, conduction offset +4.27 eV, dipole −0.50 eV and work of separation 0.23 J/m², with a bare ionisation energy of 8.08 eV for ZnS and Ca–S nearest across (its joined cell's furthest atom, of Zn, moved 0.48 Å)"], "bonding": "shortest distance across 1.96 Å (O–Zn, the film's atom first); contacts within 1.17 times their covalent radii and 0.7 Å of both atoms' shortest: O–Zn 3.5 per nm² at 1.96 Å, Ca–S 5.2 per nm² at 2.91–3.25 Å", "structure": {"cell_A": [[0.0, 7.595, 0.0], [-7.595, 0.0, 0.0], [0.0, 0.0, 50.4]], "symbols": "Zn S S Zn Zn S S Zn Zn S S Zn Zn S S Zn Zn S S Zn Zn S S Zn Zn S S Zn Zn S S Zn Zn S S Zn Zn S S Zn Zn S S Zn Zn S S Zn Zn S S Zn Zn S S Zn Ca O Ca O Ca O Ca O Ca O Ca O Ca O Ca O Ca O Ca O Ca O Ca O Ca O Ca O Ca O Ca O Ca O Ca O Ca O Ca O Ca O Ca O Ca O Ca O Ca O Ca O Ca O Ca O Ca O Ca O Ca O Ca O Ca O Ca O Ca O Ca O Ca O Ca O Ca O Ca O", "substrate_atoms": 56, "positions_from_the_learned_potential_A": [[-5.7, 1.9, 7.22], [-0.21, 1.9, 7.43], [-7.39, 5.7, 7.42], [-0.0, 0.0, 8.81], [-0.0, 3.8, 8.81], [-5.7, 3.78, 10.16], [-1.9, 3.82, 10.16], [-5.7, 1.9, 11.52], [-1.9, 1.9, 11.5], [-0.0, 1.9, 12.85], [0.0, 5.7, 12.85], [-3.8, 3.8, 14.19], [0.0, 3.8, 14.19], [-5.7, 3.8, 15.53], [-1.9, 3.8, 15.53], [-5.7, 1.9, 16.87], [-1.9, 1.9, 16.87], [0.0, 1.9, 18.22], [0.0, 5.7, 18.22], [-3.83, 3.8, 19.56], [-7.55, 3.79, 19.55], [-5.69, 3.78, 20.97], [-1.89, 3.77, 20.83], [-1.89, 5.7, 22.07], [-1.9, 1.9, 22.21], [-0.09, 2.03, 23.68], [-0.07, 6.04, 23.53], [-0.71, 4.08, 24.37], [-1.9, 5.7, 7.22], [-4.01, 5.7, 7.43], [-3.59, 1.9, 7.42], [-3.8, 3.8, 8.81], [-3.8, 0.0, 8.81], [-1.9, 7.58, 10.16], [-5.7, 0.02, 10.16], [-1.9, 5.7, 11.52], [-5.7, 5.7, 11.5], [-3.8, 5.7, 12.85], [-3.8, 1.9, 12.85], [0.0, 0.0, 14.19], [-3.8, 0.0, 14.19], [-1.9, 0.0, 15.53], [-5.7, 0.0, 15.53], [-1.9, 5.7, 16.87], [-5.7, 5.7, 16.87], [-3.8, 5.7, 18.22], [-3.8, 1.9, 18.22], [-7.56, 0.0, 19.56], [-3.84, 0.01, 19.55], [-1.91, 0.03, 20.83], [-5.69, 0.02, 20.96], [-5.7, 1.89, 22.38], [-5.68, 5.69, 22.29], [-3.7, 5.36, 23.54], [-3.72, 1.76, 23.68], [-3.04, 7.32, 24.36], [-4.14, 2.67, 43.18], [-6.42, 3.43, 43.15], [-6.41, 3.44, 40.81], [-4.14, 2.68, 40.8], [-4.14, 2.68, 38.42], [-6.42, 3.44, 38.42], [-6.42, 3.44, 36.02], [-4.14, 2.68, 36.02], [-4.14, 2.68, 33.62], [-6.42, 3.44, 33.62], [-6.42, 3.44, 31.22], [-4.14, 2.68, 31.22], [-4.12, 2.67, 28.88], [-6.44, 3.45, 28.85], [-6.33, 3.37, 26.5], [-4.15, 2.68, 26.66], [-1.1, 4.19, 43.18], [-3.38, 4.95, 43.15], [-3.38, 4.95, 40.81], [-1.1, 4.2, 40.8], [-1.1, 4.2, 38.42], [-3.38, 4.96, 38.42], [-3.38, 4.96, 36.02], [-1.1, 4.2, 36.02], [-1.1, 4.2, 33.62], [-3.38, 4.96, 33.62], [-3.38, 4.96, 31.22], [-1.1, 4.2, 31.22], [-1.1, 4.2, 28.81], [-3.34, 4.98, 28.81], [-3.48, 4.9, 26.39], [-1.1, 4.17, 26.28], [-2.62, 7.23, 43.18], [-4.9, 0.4, 43.15], [-4.89, 0.4, 40.81], [-2.62, 7.23, 40.8], [-2.62, 7.23, 38.42], [-4.9, 0.4, 38.42], [-4.9, 0.4, 36.02], [-2.62, 7.23, 36.02], [-2.62, 7.23, 33.62], [-4.9, 0.4, 33.62], [-4.9, 0.4, 31.22], [-2.62, 7.23, 31.22], [-2.61, 7.23, 28.81], [-4.87, 0.39, 28.85], [-4.98, 0.46, 26.49], [-2.62, 7.25, 26.27], [-7.17, 1.16, 43.18], [-1.86, 1.91, 43.15], [-1.86, 1.92, 40.81], [-7.18, 1.16, 40.8], [-7.17, 1.16, 38.42], [-1.86, 1.92, 38.42], [-1.86, 1.92, 36.02], [-7.17, 1.16, 36.02], [-7.17, 1.16, 33.62], [-1.86, 1.92, 33.62], [-1.86, 1.92, 31.22], [-7.17, 1.16, 31.22], [-7.19, 1.16, 28.88], [-1.86, 1.91, 28.81], [-1.86, 1.91, 26.37], [-7.16, 1.15, 26.65], [-5.65, 5.71, 43.18], [-0.34, 6.47, 43.15], [-0.34, 6.47, 40.81], [-5.66, 5.71, 40.8], [-5.66, 5.71, 38.42], [-0.34, 6.47, 38.42], [-0.34, 6.47, 36.02], [-5.66, 5.71, 36.02], [-5.66, 5.71, 33.62], [-0.34, 6.47, 33.62], [-0.34, 6.47, 31.22], [-5.66, 5.71, 31.22], [-5.66, 5.71, 28.85], [-0.38, 6.45, 28.81], [-0.23, 6.53, 26.38], [-5.66, 5.71, 26.58]], "relaxed_positions_A": [[-5.7, 1.9, 7.22], [-0.21, 1.9, 7.43], [-7.39, 5.7, 7.42], [-0.0, 0.0, 8.81], [-0.0, 3.8, 8.81], [-5.7, 3.78, 10.16], [-1.9, 3.82, 10.16], [-5.7, 1.9, 11.52], [-1.9, 1.9, 11.5], [0.0, 1.9, 12.85], [0.0, 5.7, 12.85], [-3.8, 3.8, 14.19], [0.0, 3.8, 14.19], [-5.7, 3.8, 15.53], [-1.9, 3.8, 15.53], [-5.7, 1.9, 16.87], [-1.9, 1.9, 16.87], [0.0, 1.9, 18.22], [0.0, 5.7, 18.22], [-3.83, 3.8, 19.56], [-7.55, 3.79, 19.56], [-5.69, 3.78, 20.96], [-1.89, 3.77, 20.83], [-1.89, 5.7, 22.08], [-1.9, 1.9, 22.2], [-0.09, 2.02, 23.68], [-0.06, 6.03, 23.54], [-0.71, 4.07, 24.37], [-1.9, 5.7, 7.22], [-4.01, 5.7, 7.43], [-3.59, 1.9, 7.42], [-3.8, 3.8, 8.81], [-3.8, 0.0, 8.81], [-1.9, 7.58, 10.16], [-5.7, 0.02, 10.16], [-1.9, 5.7, 11.52], [-5.7, 5.7, 11.5], [-3.8, 5.7, 12.85], [-3.8, 1.9, 12.85], [0.0, 0.0, 14.19], [-3.8, 0.0, 14.19], [-1.9, 0.0, 15.53], [-5.7, 0.0, 15.53], [-1.9, 5.7, 16.87], [-5.7, 5.7, 16.87], [-3.8, 5.7, 18.22], [-3.8, 1.9, 18.22], [-7.56, 0.0, 19.56], [-3.83, 0.01, 19.55], [-1.9, 0.03, 20.83], [-5.69, 0.02, 20.95], [-5.7, 1.89, 22.38], [-5.68, 5.7, 22.29], [-3.71, 5.37, 23.54], [-3.71, 1.78, 23.68], [-3.04, 7.34, 24.37], [-4.14, 2.67, 43.19], [-6.42, 3.43, 43.16], [-6.42, 3.43, 40.83], [-4.14, 2.67, 40.82], [-4.14, 2.67, 38.44], [-6.42, 3.43, 38.44], [-6.42, 3.43, 36.04], [-4.14, 2.67, 36.04], [-4.14, 2.67, 33.64], [-6.42, 3.43, 33.64], [-6.42, 3.43, 31.24], [-4.14, 2.67, 31.24], [-4.12, 2.67, 28.9], [-6.44, 3.44, 28.86], [-6.33, 3.37, 26.52], [-4.15, 2.68, 26.68], [-1.1, 4.19, 43.19], [-3.38, 4.95, 43.16], [-3.38, 4.95, 40.83], [-1.1, 4.19, 40.82], [-1.1, 4.19, 38.44], [-3.38, 4.95, 38.44], [-3.38, 4.95, 36.04], [-1.1, 4.19, 36.04], [-1.1, 4.19, 33.64], [-3.38, 4.95, 33.64], [-3.38, 4.95, 31.24], [-1.1, 4.19, 31.24], [-1.1, 4.2, 28.83], [-3.34, 4.98, 28.82], [-3.49, 4.9, 26.4], [-1.11, 4.17, 26.29], [-2.62, 7.23, 43.19], [-4.9, 0.39, 43.16], [-4.9, 0.39, 40.83], [-2.62, 7.23, 40.82], [-2.62, 7.23, 38.44], [-4.9, 0.4, 38.44], [-4.9, 0.4, 36.04], [-2.62, 7.23, 36.04], [-2.62, 7.23, 33.64], [-4.9, 0.4, 33.64], [-4.9, 0.4, 31.24], [-2.62, 7.23, 31.24], [-2.62, 7.22, 28.83], [-4.87, 0.38, 28.86], [-4.99, 0.46, 26.51], [-2.62, 7.25, 26.28], [-7.18, 1.15, 43.19], [-1.86, 1.91, 43.16], [-1.86, 1.91, 40.83], [-7.18, 1.15, 40.82], [-7.18, 1.16, 38.44], [-1.86, 1.91, 38.44], [-1.86, 1.91, 36.04], [-7.18, 1.16, 36.04], [-7.18, 1.16, 33.64], [-1.86, 1.91, 33.64], [-1.86, 1.91, 31.24], [-7.18, 1.16, 31.24], [-7.2, 1.15, 28.9], [-1.86, 1.91, 28.82], [-1.86, 1.91, 26.4], [-7.16, 1.15, 26.67], [-5.66, 5.71, 43.19], [-0.34, 6.47, 43.16], [-0.34, 6.47, 40.83], [-5.66, 5.71, 40.82], [-5.66, 5.71, 38.44], [-0.34, 6.47, 38.44], [-0.34, 6.47, 36.04], [-5.66, 5.71, 36.04], [-5.66, 5.71, 33.64], [-0.34, 6.47, 33.64], [-0.34, 6.47, 31.24], [-5.66, 5.71, 31.24], [-5.66, 5.71, 28.86], [-0.38, 6.45, 28.82], [-0.24, 6.53, 26.4], [-5.66, 5.71, 26.6]], "largest_force_eV_per_A": 0.026}, "notes_on_the_results": {"warnings": ["ZnS's bare levels, and so the dipole, are those of its partly filled plane, and may be far from a real surface's. So may the line-up, where the crystals hardly bond."]}, "run_times": ["structure search with the learned potential PET-MAD and D3 (136 atoms): 150 s on 16 vCPUs (Intel Xeon).", "r²SCAN+rVV10 potentials and edges of a bulk crystal in our DFT code, 2 runs (2 atoms): 4 s each on 16 vCPUs (AMD EPYC).", "HSE06 band edges of a bulk crystal in our DFT code, 2 runs (2 atoms): 9 s each on 16 vCPUs (AMD EPYC, Intel Xeon).", "r²SCAN+rVV10 relaxation of a slab in our DFT code, 5 runs (56 to 136 atoms): 41 to 646 s each on 16 vCPUs (AMD EPYC, Intel Xeon).", "r²SCAN+rVV10 single point of a slab in our DFT code, 5 runs (56 to 136 atoms): 41 to 571 s each on 16 vCPUs (AMD EPYC, Intel Xeon)."]}